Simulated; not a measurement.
{"material": "P6₃/mmc Zr(0001) on P3₁21 GaPO₄(0001)", "family": "metals on semiconductors and insulators", "design": {"substrate": "GaPO4", "film": "Zr", "fit": 1}, "method": "One abrupt interface between two stoichiometric slabs in vacuum, at 0 K, with the film strained to the substrate. Indices are on the axes of each space group's standard setting. Each crystal was relaxed beforehand in r²SCAN+rVV10 in VASP. The learned potential PET-MAD ranked its faces and endings, and with D3 chose the arrangement, and but for magnetic metals and some other magnets set the film's thinning and inner displacements and each slab's far face, which DFT holds as they are. r²SCAN+rVV10 in our DFT code (PAW, 480 eV, dipole correction) relaxed up to 6 Å on each side of the interface, and the same atoms of each slab alone, for up to three pairs of endings. The values are those of the pair with the highest work of separation less the cost of its two cuts, which is the potential's less what the bare slabs gain in DFT. That pair's bare substrate is then looked up in a table, made once beforehand, of the slabs that this library's calculations relaxed for the same cut of that face. The lowest in the same cell and on the same k-mesh is taken, unless one on another mesh, or in a smaller cell that tiles this one, is clearly lower. Any with more paired anions is passed over. The table's slab is run as it stands, in this cell and on this k-mesh, and here it's 0.40 J/m² lower than the search's own. So the work of separation, the substrate's bare levels and the dipole are that slab's. The bare film is the search's own, and may not be its lowest. The field that carries the joined cell's band edges to the interface is still fitted with the search's own slab. Band edges are those of the unstrained bulk crystals in HSE06, plus any spin–orbit shift, lined up by the atoms' potentials in each slab's middle, and followed to the interface along any field there. The spin–orbit shifts of GaPO₄ are from r²SCAN in VASP.", "check_against_measurements": {"summary": "The barriers were compared with published measurements on 249 pairs, whatever face was measured and with a pair's two barriers related by its measured gap, and were 0.45 eV off for electrons and 0.53 for holes (root mean square), with the largest misses on wide gaps. Their differences between two substrates under one metal beat predicting none, though for electrons only narrowly without the gaps of over 5 eV, but those between two metals on one substrate didn't: they were 0.44 eV off against 0.38, though 70% of those measured at 0.2 eV or more had the right sign. The works were compared with those of 62 pairs, mostly from liquid drops on ceramics or glass and then raised by 28% (the median by which the solid metals' calculated surface energies exceed their liquids' measured surface tensions), and were 0.76 J/m² too high on average, most of all on nitrides, SiC and diamond, and their differences were worse than predicting none (1.04 against 0.54 J/m²). The dipole is unchecked. Where two metals' barriers were calculated to differ by 0.65 eV or more, the measured difference was typically a third of that, so a ranking of metals is the calculation's, and may not hold in real contacts. The 25 electron barriers that were calculated at 0.6 eV or less, with 1.5 eV or more for holes, were 0.5 eV too low on average. About a fifth of the library was added after this comparison: most of its magnets, ordered alloys and semimetals, every crystal of over 24 atoms, and those with Pr, Nd or a noble gas. Eleven electron barriers with those metals, seven of them Cr's, were then 0.77 eV off, or 0.43 without Cr on BN, which was 2.2 eV too low. Three more were stopped unfinished.", "properties": {"electron barrier": {"bar": "missed, with an error in a change of substrate of 0.63 eV, against a bar of 0.40 and 1.31 for predicting no change", "least_change_taken_as_resolved": "0.65 eV"}, "hole barrier": {"bar": "missed, with an error in a change of substrate of 0.80 eV, against a bar of 0.40 and 1.71 for predicting no change", "least_change_taken_as_resolved": "0.8 eV"}}, "failed": {"a barrier's change between two metals on one substrate": "an error of 0.44 eV, against a bar of 0.40 and 0.38 for predicting no change", "work of separation": "an error in a change of 1.04 J/m², against a bar of 0.45 and 0.54 for predicting no change"}}, "known_limit": "Against measurements of liquid metals on crystals with a gap, this method's works of separation did worse than predicting no change. They are those of ideal, clean faces, and can be many times the measured ones, above all on diamond, SiC and nitrides.", "warnings": ["Nothing tests how far the two crystals would react in time, or whether this interface could be grown. Other faces, endings or oxygen contents can give very different values."], "caution": "Some of these results are doubtful; see the notes after them.", "substrate": {"formula": "GaPO4", "space_group": "P3_121", "lattice_lengths_A": [4.842, 4.842, 11.032], "face": "(0001)", "cells_in_the_ending": 2, "outer_planes_before_relaxing": "Ga, O₂ at 0.6 Å, O₂ at 1.4 Å, P₂ at 1.8 Å", "on_the_relaxed_bare_face": "each element's outermost atom lies at a depth of 0.0 Å for O, 0.4 Å for Ga and 1.2 Å for P", "hse06_gap_eV": 6.71, "r2scan_rvv10_gap_without_spin_orbit_coupling_eV": 5.38, "spin_orbit_coupling_included": true, "bare_ionisation_energy_eV": 8.87, "bare_electron_affinity_eV": 2.15}, "film": {"formula": "Zr", "space_group": "P6_3/mmc", "lattice_lengths_A": [3.236, 3.236, 5.14], "face": "(0001)", "cells_in_the_ending": 1, "outer_planes_before_relaxing": "Zr, Zr at 2.6 Å", "note": "The lattice lengths are the unstrained crystal's, and the bare levels the strained film's.", "bare_work_function_eV": 4.39}, "fit": "9 cells of Zr(0001) on 4 of GaPO₄(0001), with [2-1-10] along [2-1-10], in 81.2 Å² and 189 atoms; the film is strained by −0.2% and −0.2% in the plane and +0.2% along its normal", "values": {"electron_barrier_eV": 1.16, "hole_barrier_eV": 5.55, "work_of_separation_J_per_m2": 2.72, "shortest_distance_across_A": 2.22, "interface_dipole_eV": 1.08}, "standard_errors": {}, "definitions": {"electron_barrier_eV": "The substrate's conduction edge less the Fermi level.", "hole_barrier_eV": "The Fermi level less the substrate's valence edge.", "work_of_separation_J_per_m2": "The energy to part the interface into two relaxed slabs, with the film still strained.", "shortest_distance_across_A": "The shortest distance between an atom of the substrate and one of the film.", "interface_dipole_eV": "How far joining raises the film's levels against the substrate's, from where a common vacuum level puts them."}, "search": ["the learned potential PET-MAD, with D3's dispersion, relaxed 32 placings, and has a work of separation of 3.17 J/m² for this one, against its own bare slabs", "GaPO₄(0001) is made neutral by a partly filled outer plane, and ends, before relaxing and in 2 cells of its face, in Ga, O₂ at 0.6 Å, O₂ at 1.4 Å, P₂ at 1.8 Å", "Zr ends, before relaxing and in one cell of its face, in Zr, Zr at 2.6 Å"], "other_endings": [], "bonding": "shortest distance across 2.22 Å (Zr–O, the film's atom first); contacts within 1.17 times their covalent radii and 0.7 Å of both atoms' shortest: Zr–O 16.0 per nm² at 2.22–2.65 Å, Zr–Ga 4.9 per nm² at 2.45–2.82 Å", "structure": {"cell_A": [[-4.842, 8.387, 0.0], [-4.842, -8.387, 0.0], [0.0, 0.0, 46.08]], "symbols": "Ga O O O O P P O O O O Ga Ga O O O O P P O O O O Ga Ga O O O O P P O O O O Ga Ga O O O O P P O O O O Ga Ga O O O O P P O O O O Ga Ga O O O O P P O O O O Ga Ga O O O O P P O O O O Ga Ga O O O O P P O O O O Ga Ga O O O O P P O O O O Ga Ga O O O O P P O O O O Ga Ga O O O O P P O O O O Ga Ga O O O O P P O O O O Ga Zr Zr Zr Zr Zr Zr Zr Zr Zr Zr Zr Zr Zr Zr Zr Zr Zr Zr Zr Zr Zr Zr Zr Zr Zr Zr Zr Zr Zr Zr Zr Zr Zr Zr Zr Zr Zr Zr Zr Zr Zr Zr Zr Zr Zr", "substrate_atoms": 144, "positions_from_the_learned_potential_A": [[-5.22, 7.28, 7.8], [-3.88, -2.09, 6.53], [-6.32, 2.33, 6.78], [-1.69, -2.37, 7.81], [-4.09, 1.52, 7.9], [-3.26, -2.24, 7.83], [-5.54, 1.68, 7.99], [-1.22, 0.43, 8.47], [-6.32, 0.44, 8.46], [-3.64, -1.32, 9.02], [-6.1, 2.83, 9.09], [-2.67, 0.06, 9.71], [-7.44, -0.01, 9.8], [-3.65, 1.35, 10.48], [-8.47, 1.32, 10.48], [-1.68, -0.56, 11.19], [-6.52, -0.54, 11.28], [-5.94, 6.49, 11.67], [-5.94, -1.89, 11.67], [-4.47, -1.7, 12.06], [-6.89, 2.5, 12.06], [-1.82, -2.49, 12.88], [-4.24, 1.7, 12.88], [-3.52, -2.3, 13.51], [-5.94, 1.9, 13.51], [-1.77, 0.33, 14.14], [-6.62, 0.33, 14.14], [-3.56, -1.17, 14.96], [-5.98, 3.02, 14.96], [-2.66, -0.0, 15.35], [-7.5, -0.0, 15.35], [-3.56, 1.17, 15.74], [-8.4, 1.17, 15.74], [-1.77, -0.33, 16.55], [-6.62, -0.33, 16.55], [-5.94, 6.49, 17.19], [-5.94, -1.9, 17.19], [-4.24, -1.7, 17.82], [-6.67, 2.49, 17.82], [-2.05, -2.5, 18.63], [-4.47, 1.7, 18.63], [-3.51, -2.3, 19.03], [-5.94, 1.89, 19.03], [-1.66, 0.52, 19.42], [-6.5, 0.52, 19.42], [-3.67, -1.37, 20.23], [-6.09, 2.82, 20.23], [-2.65, -0.0, 20.86], [-7.49, -0.0, 20.86], [-3.67, 1.37, 21.5], [-8.51, 1.37, 21.5], [-1.66, -0.52, 22.31], [-6.5, -0.52, 22.31], [-5.87, 6.52, 22.64], [-5.93, -1.89, 22.69], [-4.45, -1.68, 23.07], [-6.87, 2.46, 23.18], [-1.68, -2.45, 23.92], [-4.33, 1.69, 23.93], [-3.39, -2.29, 24.4], [-5.97, 1.91, 24.68], [-1.43, 0.28, 25.15], [-6.56, 0.5, 25.8], [-3.52, -0.97, 25.77], [-5.87, 3.09, 26.11], [-2.46, 0.08, 26.25], [-7.85, 0.08, 26.55], [-3.18, 1.4, 26.53], [-8.64, 1.27, 27.13], [-1.81, -0.44, 27.58], [-7.61, -0.81, 27.83], [-4.79, -1.19, 27.46], [-7.64, 3.09, 7.8], [-1.46, 2.1, 6.53], [-3.89, 6.53, 6.78], [-4.11, -6.56, 7.81], [-6.51, -2.68, 7.9], [-5.68, -6.44, 7.83], [-7.96, -2.51, 7.99], [-3.64, -3.77, 8.47], [-3.9, 4.63, 8.46], [-6.06, -5.52, 9.02], [-8.52, -1.36, 9.09], [-5.1, -4.14, 9.71], [-5.02, 4.18, 9.8], [-6.07, -2.84, 10.48], [-6.05, 5.52, 10.48], [-4.11, -4.75, 11.19], [-4.1, 3.66, 11.28], [-8.36, 2.3, 11.67], [-3.51, 2.3, 11.67], [-2.05, 2.5, 12.06], [-4.47, 6.69, 12.06], [-4.24, -6.69, 12.88], [-6.67, -2.49, 12.88], [-1.1, 1.9, 13.51], [-3.52, 6.09, 13.51], [-4.19, -3.86, 14.14], [-4.19, 4.53, 14.14], [-5.98, -5.37, 14.96], [-8.4, -1.17, 14.96], [-5.08, -4.19, 15.35], [-5.08, 4.19, 15.35], [-5.98, -3.02, 15.74], [-5.98, 5.37, 15.74], [-4.19, -4.53, 16.55], [-4.19, 3.86, 16.55], [-8.36, 2.3, 17.19], [-3.52, 2.3, 17.19], [-1.82, 2.49, 17.82], [-4.24, 6.69, 17.82], [-4.47, -6.69, 18.63], [-6.89, -2.5, 18.63], [-1.09, 1.89, 19.03], [-3.51, 6.09, 19.03], [-4.08, -3.67, 19.42], [-4.08, 4.72, 19.42], [-6.09, -5.56, 20.23], [-8.51, -1.37, 20.23], [-5.07, -4.19, 20.86], [-5.07, 4.19, 20.86], [-6.09, -2.82, 21.5], [-6.09, 5.56, 21.5], [-4.08, -4.72, 22.31], [-4.08, 3.67, 22.31], [-8.33, 2.3, 22.7], [-3.57, 2.28, 22.71], [-2.11, 2.5, 23.16], [-4.38, 6.7, 22.96], [-4.2, -6.66, 23.94], [-6.65, -2.45, 23.93], [-5.89, -6.42, 24.5], [-8.36, -2.17, 24.48], [-3.98, -3.88, 25.07], [-4.18, 4.79, 25.43], [-5.9, -5.19, 25.93], [-8.7, -0.78, 25.62], [-4.93, -4.01, 26.26], [-5.32, 4.49, 26.4], [-5.71, -2.72, 26.52], [-6.43, 5.51, 26.57], [-4.11, -4.3, 27.54], [-4.73, 4.48, 27.89], [-2.33, 2.64, 27.81], [-4.85, 2.84, 39.55], [-6.45, 3.77, 37.12], [-4.84, 2.84, 34.51], [-6.58, 3.85, 31.61], [-4.94, 2.84, 29.41], [-1.62, -2.75, 39.55], [-3.23, -1.82, 37.12], [-1.61, -2.75, 34.51], [-3.24, -1.77, 31.85], [-1.62, -2.58, 28.78], [-3.24, 0.04, 39.55], [-4.84, 0.97, 37.12], [-3.23, 0.04, 34.51], [-4.8, 1.04, 31.96], [-3.23, 0.14, 29.43], [-8.08, -2.75, 39.55], [-4.84, 6.56, 37.12], [-8.07, -2.75, 34.51], [-4.78, 6.56, 31.5], [-7.93, -2.87, 29.16], [-4.85, -8.35, 39.55], [-1.61, 0.97, 37.12], [-4.84, -8.35, 34.51], [-1.58, 0.73, 32.04], [-4.87, -8.19, 29.02], [-6.47, -5.55, 39.55], [-3.23, 3.77, 37.12], [-6.46, -5.55, 34.51], [-3.44, 3.85, 31.99], [-6.33, -5.6, 30.16], [-6.47, 0.04, 39.55], [-8.07, 0.97, 37.12], [-6.46, 0.04, 34.51], [-8.17, 1.04, 31.74], [-6.36, -0.04, 29.55], [-3.24, -5.55, 39.55], [-4.84, -4.62, 37.12], [-3.23, -5.55, 34.51], [-4.66, -4.53, 32.17], [-8.11, 2.68, 28.92], [-4.85, -2.75, 39.55], [-6.45, -1.82, 37.12], [-4.84, -2.75, 34.51], [-6.47, -1.98, 31.85], [-4.67, -3.05, 29.5]], "relaxed_positions_A": [[-5.22, 7.28, 7.8], [-3.88, -2.09, 6.53], [-6.32, 2.33, 6.78], [-1.69, -2.37, 7.81], [-4.09, 1.52, 7.9], [-3.26, -2.24, 7.83], [-5.54, 1.68, 7.99], [-1.22, 0.43, 8.47], [-6.32, 0.44, 8.46], [-3.64, -1.32, 9.02], [-6.1, 2.83, 9.09], [-2.67, 0.06, 9.71], [-7.44, -0.01, 9.8], [-3.65, 1.35, 10.48], [-8.47, 1.32, 10.48], [-1.68, -0.56, 11.19], [-6.52, -0.54, 11.28], [-5.94, 6.49, 11.67], [-5.94, -1.89, 11.67], [-4.47, -1.7, 12.06], [-6.89, 2.5, 12.06], [-1.82, -2.49, 12.88], [-4.24, 1.7, 12.88], [-3.52, -2.3, 13.51], [-5.94, 1.9, 13.51], [-1.77, 0.33, 14.14], [-6.62, 0.33, 14.14], [-3.56, -1.17, 14.96], [-5.98, 3.02, 14.96], [-2.66, 0.0, 15.35], [-7.5, 0.0, 15.35], [-3.56, 1.17, 15.74], [-8.4, 1.17, 15.74], [-1.77, -0.33, 16.55], [-6.62, -0.33, 16.55], [-5.94, 6.49, 17.19], [-5.94, -1.9, 17.19], [-4.24, -1.7, 17.82], [-6.67, 2.49, 17.82], [-2.05, -2.5, 18.63], [-4.47, 1.7, 18.63], [-3.51, -2.3, 19.03], [-5.94, 1.89, 19.03], [-1.66, 0.52, 19.42], [-6.5, 0.52, 19.42], [-3.67, -1.37, 20.23], [-6.09, 2.82, 20.23], [-2.65, 0.0, 20.86], [-7.49, 0.0, 20.86], [-3.67, 1.37, 21.5], [-8.51, 1.37, 21.5], [-1.66, -0.52, 22.31], [-6.5, -0.52, 22.31], [-5.87, 6.52, 22.67], [-5.94, -1.9, 22.71], [-4.46, -1.71, 23.1], [-6.89, 2.46, 23.18], [-1.7, -2.46, 23.91], [-4.4, 1.67, 23.9], [-3.39, -2.23, 24.49], [-6.02, 1.9, 24.72], [-1.42, 0.25, 25.15], [-6.66, 0.5, 25.74], [-3.56, -0.9, 25.78], [-5.98, 3.12, 26.08], [-2.48, 0.13, 26.25], [-7.89, 0.02, 26.57], [-3.1, 1.51, 26.4], [-8.71, 1.15, 27.2], [-1.89, -0.37, 27.6], [-7.45, -0.92, 27.73], [-4.94, -1.18, 27.54], [-7.64, 3.09, 7.8], [-1.46, 2.1, 6.53], [-3.89, 6.53, 6.78], [-4.11, -6.56, 7.81], [-6.51, -2.68, 7.9], [-5.68, -6.44, 7.83], [-7.96, -2.51, 7.99], [-3.64, -3.77, 8.47], [-3.9, 4.63, 8.46], [-6.06, -5.52, 9.02], [-8.52, -1.36, 9.09], [-5.1, -4.14, 9.71], [-5.02, 4.18, 9.8], [-6.07, -2.84, 10.48], [-6.05, 5.52, 10.48], [-4.11, -4.75, 11.19], [-4.1, 3.66, 11.28], [-8.36, 2.3, 11.67], [-3.51, 2.3, 11.67], [-2.05, 2.5, 12.06], [-4.47, 6.69, 12.06], [-4.24, -6.69, 12.88], [-6.67, -2.49, 12.88], [-1.1, 1.9, 13.51], [-3.52, 6.09, 13.51], [-4.19, -3.86, 14.14], [-4.19, 4.53, 14.14], [-5.98, -5.37, 14.96], [-8.4, -1.17, 14.96], [-5.08, -4.19, 15.35], [-5.08, 4.19, 15.35], [-5.98, -3.02, 15.74], [-5.98, 5.37, 15.74], [-4.19, -4.53, 16.55], [-4.19, 3.86, 16.55], [-8.36, 2.3, 17.19], [-3.52, 2.3, 17.19], [-1.82, 2.49, 17.82], [-4.24, 6.69, 17.82], [-4.47, -6.69, 18.63], [-6.89, -2.5, 18.63], [-1.09, 1.89, 19.03], [-3.51, 6.09, 19.03], [-4.08, -3.67, 19.42], [-4.08, 4.72, 19.42], [-6.09, -5.56, 20.23], [-8.51, -1.37, 20.23], [-5.07, -4.19, 20.86], [-5.07, 4.19, 20.86], [-6.09, -2.82, 21.5], [-6.09, 5.56, 21.5], [-4.08, -4.72, 22.31], [-4.08, 3.67, 22.31], [-8.35, 2.3, 22.71], [-3.59, 2.27, 22.74], [-2.14, 2.47, 23.19], [-4.39, 6.69, 22.97], [-4.25, -6.66, 23.92], [-6.7, -2.47, 23.92], [-5.92, -6.44, 24.57], [-8.39, -2.19, 24.51], [-3.9, -3.87, 25.08], [-4.24, 4.75, 25.39], [-5.85, -5.14, 25.91], [-8.75, -0.83, 25.65], [-4.86, -3.99, 26.26], [-5.36, 4.48, 26.41], [-5.65, -2.69, 26.46], [-6.42, 5.54, 26.64], [-4.08, -4.31, 27.55], [-4.7, 4.37, 27.84], [-2.2, 2.64, 27.76], [-4.99, 2.76, 39.54], [-6.59, 3.69, 37.11], [-4.98, 2.76, 34.5], [-6.66, 3.75, 31.65], [-4.9, 2.76, 29.39], [-1.76, -2.83, 39.54], [-3.36, -1.9, 37.11], [-1.75, -2.83, 34.5], [-3.31, -1.88, 31.88], [-1.65, -2.66, 28.91], [-3.38, -0.04, 39.54], [-4.98, 0.89, 37.11], [-3.36, -0.04, 34.5], [-4.93, 0.98, 31.95], [-3.36, 0.01, 29.44], [-8.22, -2.83, 39.54], [-4.98, 6.49, 37.11], [-8.21, -2.83, 34.5], [-4.87, 6.51, 31.6], [-7.99, -2.91, 29.17], [-4.99, -8.42, 39.54], [-1.75, 0.89, 37.11], [-4.98, -8.42, 34.5], [-1.75, 0.68, 32.06], [-5.13, -8.16, 29.18], [-6.6, -5.63, 39.54], [-3.36, 3.69, 37.11], [-6.59, -5.63, 34.5], [-3.56, 3.81, 32.04], [-6.59, -5.59, 30.16], [-6.6, -0.04, 39.54], [-8.21, 0.89, 37.11], [-6.59, -0.04, 34.5], [-8.32, 0.95, 31.84], [-6.52, -0.01, 29.56], [-3.38, -5.63, 39.54], [-4.98, -4.7, 37.11], [-3.36, -5.63, 34.5], [-4.79, -4.62, 32.11], [-8.16, 2.6, 29.02], [-4.99, -2.83, 39.54], [-6.59, -1.9, 37.11], [-4.98, -2.83, 34.5], [-6.55, -2.0, 31.81], [-4.71, -3.15, 29.48]], "largest_force_eV_per_A": 0.237}, "notes_on_the_results": {"warnings": ["GaPO₄'s bare levels, and so the dipole, are those of its partly filled plane, and may be far from a real surface's. So may the line-up, where the crystals hardly bond.", "The joined cell has rearranged, moving an atom of Ga in GaPO₄ by 1.4 Å, and another search could end elsewhere.", "Alone, the slab of GaPO₄ has rearranged, moving an atom of Ga by 3.9 Å. Its bare levels are that slab's, and the work is measured against it.", "The method joins the film to the table's slab again only where under 0.5 J/m² of work is left, so this joined cell is the search's own, and may not be the lowest. A lower one would have a higher work, and could have another line-up and dipole.", "The comparison with measurements had each search's own bare slabs and joined cell, so it doesn't test a work that is found this way."]}, "run_times": ["structure search with the learned potential PET-MAD and D3 (189 atoms): 952 s on 16 vCPUs (AMD EPYC).", "r²SCAN+rVV10 potentials and edges of a bulk crystal in our DFT code (18 atoms): 11 s on 16 vCPUs (AMD EPYC).", "HSE06 band edges of a bulk crystal in our DFT code (18 atoms): 16 s on 16 vCPUs (AMD EPYC).", "r²SCAN+rVV10 relaxation of a slab in our DFT code, 3 runs (45 to 189 atoms): 48 to 1,320 s each on 16 vCPUs (AMD EPYC, Intel Xeon).", "r²SCAN+rVV10 single point of a slab in our DFT code (189 atoms): 191 s on 60 vCPUs (AMD EPYC).", "r²SCAN+rVV10 single point of a slab in our DFT code, 2 runs (45 to 144 atoms): 57 to 191 s each on 16 vCPUs (Intel Xeon).", "r²SCAN+rVV10 single point of the table's slab in our DFT code (144 atoms): 92 s on 16 vCPUs (AMD EPYC).", "HSE06 band edges of GaPO₄, at listed points and over the zone, in our DFT code (18 atoms): 26 s on 16 vCPUs (AMD EPYC)."]}